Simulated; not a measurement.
{"formula": "K2ZrNb6Cl18", "space_group": "R-3", "property": "magnetic ground state among collinear orders", "method": {"name": "r²SCAN", "program": "dft", "known_error": "On insulators without a U in our tests, it told rightly whether a magnet has a net moment or is an antiferromagnet in 124 of 135, missed measured ordered moments by 0.4 μB on average, and gave an order to 9 of 22 that really have none. Its competing phases and elements may have used any of our builds. Put on one zero, their energies agreed within 0.13 meV per atom in nine of ten, but about one magnetic run in fifty ended in another state."}, "notes": ["The moments are spins alone, and a site's is that within a sphere whose radius is about 0.4 of its atom's shortest bond."], "caution": "Some of these results are doubtful; see the notes after them.", "values": {"magnetic_order": "ferromagnetic", "kind_of_order_is_decided_in_this_method": true, "net_moment_μB_per_formula_unit": 2.0, "magnetisation_T": 0.037, "site_moments_μB": {"Zr": 0.5, "Nb": [0.14, 0.11]}, "list_of_orders_from_another_structure_or_filling": [{"order": "parallel spins", "energy_meV_per_magnetic_atom": -70}, {"order": "parallel spins on Zr", "energy_meV_per_magnetic_atom": -57}, {"order": "parallel spins (0.3 μB on Zr)", "energy_meV_per_magnetic_atom": 0}, {"order": "parallel spins on Zr (0.4 μB on Zr)", "energy_meV_per_magnetic_atom": 18.4}, {"order": "the ground state's order", "energy_meV_per_magnetic_atom": 71}]}, "structure": {"cell": {"a": 9.321, "c": 25.362}, "sites": [["K", "6c", 0, 0, 0.2791], ["Zr", "3a", 0, 0, 0], ["Nb", "18f", 0.0451, 0.2012, 0.5447], ["Cl", "18f", 0.0299, 0.2377, 0.9415], ["Cl", "18f", 0.047, 0.2434, 0.1681], ["Cl", "18f", 0.0517, 0.2329, 0.389]], "relaxed_in": "r²SCAN", "starting_structure": "a guess, made by putting other elements into another crystal's structure, and relaxing or resizing it with learned potentials"}, "ground_state": {"method": "r²SCAN", "program": "dft", "energy_above_hull_meV_per_atom": 31}, "notes_on_the_results": {"notes": ["By their coarse meshes of k-points, the list's energies can be several meV off.", "The runs in the list of orders had another structure, spin state or filling of the orbitals than the ground state, so their energies don't measure the coupling of its spins.", "This is the lowest state found from 12 collinear starts. The list's distances and energies, per Zr, are from rougher runs with fewer k-points, on the structure to which parallel spins first relaxed. The lowest of them is this state. The list leaves out further states, from +65 up.", "Parallel spins gain 99 meV per Zr on leaving the crystal's symmetry, under which the electrons share a degenerate level's orbitals equally. That comes from filling some of those orbitals rather than others, together with the distortion, and mostly from the filling if the atoms hardly move. No other order was obtained there, so none is compared with it.", "A distortion to a lower symmetry strains the crystal by up to 0.3% and shifts atoms by up to 0.04 Å, which is averaged out in the structure that is given.", "Without a U, the gap in r²SCAN of a compound with moments on an open d shell can be several times too narrow."]}}